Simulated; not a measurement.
{"subject": "Diffusion of O along the Σ5 (310)[001] symmetric tilt boundary of Mo (bcc)", "series": ["Solutes and the host's own atoms diffusing along the Σ5 (310)[001] symmetric tilt boundary of Mo (bcc), in which the moving element changes", "Diffusion of O along grain boundaries of Mo (bcc), in which the boundary changes", "Diffusion of O along the Σ5 (310)[001] symmetric tilt boundary of metals, in which the host changes"], "method": "Plane-wave PAW r²SCAN, at a cutoff of 540 eV, with no spin–orbit coupling, zero-point energy, tunnelling or entropy. The periodic cell has 130 sites and one defect, 9.3 Å from its images. Its size is fixed, as are the atoms at its second boundary, 13.2 Å away. The perfect crystal's cell has 128 sites, and meshes that are about as dense. A learned potential proposed the defect's forms and the hops between them, some of several atoms at once, within about 4.5 Å of the boundary. An optimiser of ours then relaxed on r²SCAN's forces the forms that might be lowest, and the forms and saddles of the lowest routes, aiming at 0.03 eV/Å, on 5 k-points and with a Gaussian smearing of 0.25 eV. Those runs had no spin. Hops in which atoms pass from site to site in a ring round the cell were left out. Each relaxed hop was traced from end to end, in steps that move no atom by more than about 1 Å, so a short one may have no points but its ends and its top. No frequencies were calculated. Each energy is a single point on 26 k-points, with a search for lower electronic states, extrapolated from a smearing of 0.15 eV. There the program solves a few k-points and interpolates to the rest, and the search's trials take a coarser mesh. The other methods are such single points on r²SCAN's deciding structures, on 26 k-points, scaled to their own volume of Mo: PBEsol (510 eV, lengths × 0.9932) and RPBE (510 eV, lengths × 1.008). Lengths, charges and moments are r²SCAN's. A route is a chain of hops that carries O on without end, at least partly along the named direction, and its migration barrier is its highest point over that defect's lowest form. Each activation energy counts from the lowest state in its own cell, so where the boundary binds the mover it can have a higher one than the crystal and still carry more. An activation energy adds the cost of forming that defect from the lowest state of O in the same cell, with the host's atoms taken from or given to the perfect crystal. O was made to travel only as an interstitial.", "known_errors": "In random cases without a gap, a second search, twice as hard and on another potential, changed the easiest direction's value by 0.03 eV on average (2% of the mean value), and by over 0.1 eV in 4 of 32, and the other direction's by 0.02 eV on average (1% of the mean value), and by over 0.1 eV in 3 of 32. In tests, mostly of metals' grain boundaries, a new search in a cell of about twice the area changed the easiest direction's value by 0.15 eV on average (8% of the mean value), and by over 0.1 eV in 7 of 12, and the other direction's by 0.13 eV on average (6% of the mean value), and by over 0.1 eV in 3 of 11. One ordered boundary or interface at 0 K isn't a real one, which is more disordered and has many routes.", "lab_check": "This sort missed its lab check, of activation energies in metals. Differences between guests in one metal were off by 0.41 eV, or 148% of their measured size. Differences between metals' self-diffusion were off by 0.50 eV, or 54% of their measured size. Most guests' measurements are of the triple product, which includes segregation, and were compared with the route's top over the guest in the perfect crystal. The median of three of our higher-energy boundaries stood for a polycrystal. Each was taken in its easiest direction, though a real polycrystal needs the harder ones too.", "clean_boundary": {"method": "r²SCAN", "crystal": "bcc", "sigma": 5, "disorientation_deg": 36.87, "energy_J_m2": 1.835, "excess_volume_A": 0.24, "work_of_separation_J_m2": 4.91, "roomiest_hole_radius_A": 2.19, "roomiest_hole_radius_in_the_bulk_A": 1.76, "repeat_in_coincidence_cells": 1, "found_by": "A search of 1,734 trials on interatomic potentials, ranked by the learned PET-MAD, varied the grains' slide, the boundary's number of atoms and its repeat, at the crystal's composition. r²SCAN relaxed the lowest candidates, and this is the lowest of those that ended soundly, or the simplest that ties with it."}, "doubts": ["Some of these results are doubtful; see the notes after them."], "in_the_perfect_crystal": [{"defect": "O on a site", "searched": {"PET-MAD": {"starts": 5, "forms": 1}, "r²SCAN": {"forms": 1}}, "forms": [{"form": "A", "O": {"neighbours_A": {"Mo": [2.03, 2.18, 2.19, 2.19, 2.19]}, "next_atom_beyond_those_A": 3.43, "Voronoi_volume_A3": 13.4, "from_the_nearest_Mo_site_A": 1.3, "Bader_charge_e": -1.2}, "over_the_lowest_form_eV": {"r²SCAN": 0.0}}], "lowest_form_over_the_lowest_state_of_O_here_eV": {"r²SCAN": 0.33, "PBEsol": 0.28, "RPBE": 0.25}}, {"defect": "O as an interstitial", "searched": {"PET-MAD": {"starts": 22, "forms": 2, "paths": 24}, "r²SCAN": {"forms": 1, "paths": 1, "further_tops_looked_at": 3}}, "forms": [{"form": "A", "O": {"neighbours_A": {"Mo": [1.93, 1.93, 2.19, 2.22, 2.27, 2.31]}, "next_atom_beyond_those_A": 3.49, "Voronoi_volume_A3": 9.8, "Bader_charge_e": -1.29}, "over_the_lowest_form_eV": {"r²SCAN": 0.02}}], "lowest_form_over_the_lowest_state_of_O_here_eV": {"r²SCAN": 0.0, "PBEsol": 0.0, "RPBE": 0.0}, "main_hops": [{"hop": 1, "between_forms": ["A", "A"], "atoms_that_move_A": [["O", 1.63]], "O_at_the_top": {"neighbours_A": {"Mo": [1.95, 1.96, 1.97, 1.97]}, "next_atom_beyond_those_A": 2.86, "Voronoi_volume_A3": 10.2, "Bader_charge_e": -1.24}, "top_over_its_two_ends_eV": {"r²SCAN": [-0.02, -0.02]}, "top_over_the_lowest_form_eV": {"r²SCAN": 0.0}}], "lowest_route_in_any_direction": {"hops_in_a_repeat": 2, "repeat_A": 3.15, "highest_hop": 1, "migration_barrier_eV": {"r²SCAN": 0.02, "PBEsol": 0.07, "RPBE": 0.1}}}], "at_the_boundary": [{"defect": "O on a site", "searched": {"PET-MAD": {"starts": 21, "forms": 8}, "r²SCAN": {"forms": 2}}, "forms": [{"form": "A", "O": {"height_A": 0.35, "neighbours_A": {"Mo": [2.03, 2.11, 2.15, 2.18]}, "next_atom_beyond_those_A": 2.65, "Voronoi_volume_A3": 13.7, "from_the_nearest_Mo_site_A": 1.37, "Bader_charge_e": -1.19}, "over_the_lowest_form_eV": {"r²SCAN": 0.0}}, {"form": "B", "O": {"height_A": 1.2, "neighbours_A": {"Mo": [2.08, 2.08, 2.11, 2.16]}, "next_atom_beyond_those_A": 2.79, "Voronoi_volume_A3": 13.8, "from_the_nearest_Mo_site_A": 1.18, "Bader_charge_e": -1.18}, "over_the_lowest_form_eV": {"r²SCAN": 0.09}}]}, {"defect": "O as an interstitial", "searched": {"PET-MAD": {"starts": 84, "forms": 19, "paths": 360}, "r²SCAN": {"forms": 7, "paths": 10, "further_tops_looked_at": 36}}, "forms": [{"form": "A", "O": {"height_A": 0.0, "neighbours_A": {"Mo": [2.11, 2.12, 2.22, 2.22, 2.35, 2.35]}, "next_atom_beyond_those_A": 2.95, "Voronoi_volume_A3": 11.0, "Bader_charge_e": -1.26}, "over_the_lowest_form_eV": {"r²SCAN": 0.0}}, {"form": "B", "O": {"height_A": 0.44, "neighbours_A": {"Mo": [2.06, 2.07, 2.15, 2.16, 2.16]}, "next_atom_beyond_those_A": 2.9, "Voronoi_volume_A3": 10.9, "Bader_charge_e": -1.25}, "over_the_lowest_form_eV": {"r²SCAN": 0.3}}, {"form": "C", "O": {"height_A": 0.92, "neighbours_A": {"Mo": [1.95, 1.97, 2.04, 2.05]}, "next_atom_beyond_those_A": 2.8, "Voronoi_volume_A3": 12.0, "Bader_charge_e": -1.23}, "over_the_lowest_form_eV": {"r²SCAN": 0.36}}, {"form": "D", "O": {"height_A": 0.27, "neighbours_A": {"Mo": [2.01, 2.06, 2.1, 2.21, 2.25]}, "next_atom_beyond_those_A": 2.86, "Voronoi_volume_A3": 11.4, "Bader_charge_e": -1.24}, "over_the_lowest_form_eV": {"r²SCAN": 0.51}}, {"form": "E", "O": {"height_A": 0.79, "neighbours_A": {"Mo": [2.03, 2.07, 2.09, 2.14, 2.34]}, "next_atom_beyond_those_A": 3.01, "Voronoi_volume_A3": 11.6, "Bader_charge_e": -1.24}, "over_the_lowest_form_eV": {"r²SCAN": 0.63}}], "lowest_form_over_the_lowest_state_of_O_here_eV": {"r²SCAN": 0.0, "PBEsol": 0.0, "RPBE": 0.0}, "main_hops": [{"hop": 1, "between_forms": ["A", "B"], "atoms_that_move_A": [["O", 0.88]], "O_at_the_top": {"height_A": 0.33, "neighbours_A": {"Mo": [2.09, 2.12, 2.18, 2.2, 2.21]}, "next_atom_beyond_those_A": 2.69, "Voronoi_volume_A3": 10.9, "Bader_charge_e": -1.26}, "top_over_its_two_ends_eV": {"r²SCAN": [0.31, 0.01]}, "top_over_the_lowest_form_eV": {"r²SCAN": 0.31}}, {"hop": 2, "between_forms": ["A", "D"], "atoms_that_move_A": [["O", 1.64]], "O_at_the_top": {"height_A": 0.17, "neighbours_A": {"Mo": [1.96, 1.99, 2.1]}, "next_atom_beyond_those_A": 2.38, "Voronoi_volume_A3": 12.0, "Bader_charge_e": -1.21}, "top_over_its_two_ends_eV": {"r²SCAN": [0.65, 0.14]}, "top_over_the_lowest_form_eV": {"r²SCAN": 0.65}}, {"hop": 3, "between_forms": ["C", "B"], "atoms_that_move_A": [["O", 1.51]], "O_at_the_top": {"height_A": 0.49, "neighbours_A": {"Mo": [1.96, 1.97, 2.06, 2.13]}, "next_atom_beyond_those_A": 2.8, "Voronoi_volume_A3": 12.0, "Bader_charge_e": -1.22}, "top_over_its_two_ends_eV": {"r²SCAN": [0.34, 0.4]}, "top_over_the_lowest_form_eV": {"r²SCAN": 0.7}}, {"hop": 4, "between_forms": ["B", "E"], "atoms_that_move_A": [["O", 1.71]], "O_at_the_top": {"height_A": 0.62, "neighbours_A": {"Mo": [1.98, 2.01, 2.07, 2.24, 2.51]}, "next_atom_beyond_those_A": 2.87, "Voronoi_volume_A3": 11.5, "Bader_charge_e": -1.22}, "top_over_its_two_ends_eV": {"r²SCAN": [0.57, 0.23]}, "top_over_the_lowest_form_eV": {"r²SCAN": 0.87}}, {"hop": 5, "between_forms": ["A", "C"], "atoms_that_move_A": [["O", 1.58]], "O_at_the_top": {"height_A": 0.66, "neighbours_A": {"Mo": [1.95, 1.98, 2.03]}, "next_atom_beyond_those_A": 2.55, "Voronoi_volume_A3": 12.1, "Bader_charge_e": -1.21}, "top_over_its_two_ends_eV": {"r²SCAN": [0.87, 0.51]}, "top_over_the_lowest_form_eV": {"r²SCAN": 0.87}}, {"hop": 6, "between_forms": ["D", "E"], "atoms_that_move_A": [["O", 1.58]], "O_at_the_top": {"height_A": 0.9, "neighbours_A": {"Mo": [2.13, 2.13, 2.3, 2.31, 2.32, 2.48, 2.56]}, "next_atom_beyond_those_A": 3.25, "Voronoi_volume_A3": 11.5, "Bader_charge_e": -1.25}, "top_over_its_two_ends_eV": {"r²SCAN": [0.46, 0.34]}, "top_over_the_lowest_form_eV": {"r²SCAN": 0.97}}], "lowest_route_along_[001]": {"hops_in_a_repeat": 3, "repeat_A": {"[001]": 3.15, "[1-30]": 0.0}, "highest_hop": 5, "migration_barrier_eV": {"r²SCAN": 0.87, "PBEsol": 0.87, "RPBE": 0.71}}, "lowest_route_along_[1-30]": {"hops_in_a_repeat": 4, "repeat_A": {"[001]": 1.57, "[1-30]": 4.98}, "highest_hop": 6, "migration_barrier_eV": {"r²SCAN": 0.97, "PBEsol": 0.88, "RPBE": 0.85}}}], "result": {"in the perfect crystal": {"carried_in_r²SCAN_by": "O as an interstitial", "activation_energy_eV": {"r²SCAN": 0.02, "PBEsol": 0.07, "RPBE": 0.1}}, "along [001]": {"carried_in_r²SCAN_by": "O as an interstitial", "activation_energy_eV": {"r²SCAN": 0.87, "PBEsol": 0.87, "RPBE": 0.71}}, "along [1-30]": {"carried_in_r²SCAN_by": "O as an interstitial", "activation_energy_eV": {"r²SCAN": 0.97, "PBEsol": 0.88, "RPBE": 0.85}}, "segregation_energy_eV_negative_if_bound": {"r²SCAN": -2.18, "PBEsol": -2.15, "RPBE": -1.96}, "easiest_top_over_the_lowest_state_in_the_perfect_crystal_eV": {"r²SCAN": -1.31, "PBEsol": -1.28, "RPBE": -1.24}, "easiest_direction_less_the_perfect_crystal_eV": {"r²SCAN": 0.85, "PBEsol": 0.8, "RPBE": 0.61}, "agreement": "The methods agree on the sign. In r²SCAN, PBEsol and RPBE the activation energy is higher along the boundary. They span 0.24 eV, or 28% of the largest.", "with_the_segregation_energy_counted": {"about": "That difference plus the segregation energy is the change in the activation energy of the flux of O, while it's dilute and in equilibrium with the perfect crystal. A strongly bound one soon fills its sites, and then gains less.", "easiest_direction_less_the_perfect_crystal_eV": {"r²SCAN": -1.33, "PBEsol": -1.35, "RPBE": -1.34}, "agreement": "The methods agree on the sign. In r²SCAN, PBEsol and RPBE that flux has a lower activation energy along the boundary. They span 0.02 eV, or 1% of the largest."}, "log10_rates": {"about": "The common logarithm of (kT/h) exp(−E/kT), per second, with that activation energy as E. The prefactor is assumed, and entropies and correlation are left out, so it may be off by a few powers of ten.", "at_100_C": {"easiest direction": {"r²SCAN": 1.1, "PBEsol": 1.1, "RPBE": 3.3, "spread": 2.2}, "perfect crystal": {"r²SCAN": 12.6, "PBEsol": 11.9, "RPBE": 11.5, "spread": 1.1}}, "at_400_C": {"easiest direction": {"r²SCAN": 6.6, "PBEsol": 6.6, "RPBE": 7.8, "spread": 1.2}, "perfect crystal": {"r²SCAN": 13.0, "PBEsol": 12.6, "RPBE": 12.4, "spread": 0.6}}}}, "structures": {"of": "O as an interstitial, at the boundary, relaxed in r²SCAN", "cell_A": [[7.8769, 4.9818, 0.0], [-7.8769, 4.9818, 0.0], [0.0, 0.0, 26.3914]], "boundary_at_z_A": 13.2, "symbols": "Mo Mo Mo Mo Mo Mo Mo Mo Mo Mo Mo Mo Mo Mo Mo Mo Mo Mo Mo Mo Mo Mo Mo Mo Mo Mo Mo Mo Mo Mo Mo Mo Mo Mo Mo Mo Mo Mo Mo Mo Mo Mo Mo Mo Mo Mo Mo Mo Mo Mo Mo Mo Mo Mo Mo Mo Mo Mo Mo Mo Mo Mo Mo Mo Mo Mo Mo Mo Mo Mo Mo Mo Mo Mo Mo Mo Mo Mo Mo Mo Mo Mo Mo Mo Mo Mo Mo Mo Mo Mo Mo Mo Mo Mo Mo Mo Mo Mo Mo Mo Mo Mo Mo Mo Mo Mo Mo Mo Mo Mo Mo Mo Mo Mo Mo Mo Mo Mo Mo Mo Mo Mo Mo Mo Mo Mo Mo Mo Mo Mo O", "lowest_form_A": [[-3.15, 9.43, 0.0], [-3.57, 6.48, 1.19], [-2.73, 6.48, 25.2], [0.0, 9.43, 0.0], [-0.42, 6.48, 1.19], [0.42, 6.48, 25.2], [1.58, 4.44, 0.0], [1.15, 1.5, 1.19], [2.0, 1.5, 25.2], [3.15, 9.43, 0.0], [2.73, 6.48, 1.19], [3.57, 6.48, 25.2], [6.3, 9.43, 0.0], [5.88, 6.48, 1.19], [6.72, 6.48, 25.2], [-1.9, 8.48, 2.11], [-1.92, 5.47, 3.11], [-3.48, 7.48, 4.11], [-1.91, 9.46, 5.1], [-1.91, 6.47, 6.08], [-3.49, 8.47, 7.09], [-3.49, 5.48, 8.07], [-1.91, 7.46, 9.06], [-0.36, 9.47, 10.08], [-3.46, 6.45, 11.04], [-2.02, 8.45, 12.01], [-1.55, 5.54, 13.22], [-1.13, 8.46, 14.4], [-2.83, 6.46, 15.32], [-2.81, 9.47, 16.32], [-1.24, 7.46, 17.33], [-2.81, 5.48, 18.31], [-2.81, 8.48, 19.3], [-1.24, 6.47, 20.31], [-1.24, 9.46, 21.3], [-2.82, 7.48, 22.28], [-4.39, 5.47, 23.29], [-1.26, 8.48, 24.28], [1.25, 8.48, 2.11], [1.24, 5.47, 3.11], [-0.33, 7.48, 4.11], [1.24, 9.46, 5.09], [1.24, 6.47, 6.09], [-0.34, 8.47, 7.09], [-0.34, 5.48, 8.08], [1.24, 7.46, 9.07], [2.8, 9.47, 10.09], [-0.32, 6.48, 11.07], [1.14, 8.46, 12.0], [1.58, 5.52, 13.2], [2.02, 8.46, 14.39], [0.33, 6.46, 15.32], [0.35, 9.48, 16.3], [1.91, 7.46, 17.32], [0.34, 5.48, 18.31], [0.34, 8.47, 19.3], [1.91, 6.47, 20.3], [1.91, 9.46, 21.3], [0.34, 7.48, 22.28], [-1.24, 5.47, 23.29], [1.9, 8.48, 24.28], [2.83, 3.5, 2.11], [2.81, 0.49, 3.11], [1.24, 2.5, 4.11], [2.82, 4.48, 5.09], [2.82, 1.49, 6.09], [1.24, 3.49, 7.1], [1.24, 0.5, 8.08], [2.82, 2.49, 9.07], [4.38, 4.49, 10.09], [1.25, 1.46, 11.02], [2.74, 3.48, 12.02], [3.3, 0.57, 13.26], [3.62, 3.53, 14.44], [1.9, 1.46, 15.37], [1.91, 4.49, 16.31], [3.48, 2.48, 17.32], [1.92, 0.5, 18.32], [1.91, 3.49, 19.3], [3.49, 1.49, 20.3], [3.49, 4.48, 21.3], [1.91, 2.5, 22.28], [0.34, 0.49, 23.29], [3.47, 3.5, 24.28], [4.41, 8.48, 2.11], [4.38, 5.47, 3.11], [2.82, 7.48, 4.11], [4.39, 9.46, 5.09], [4.39, 6.47, 6.08], [2.81, 8.47, 7.1], [2.81, 5.48, 8.09], [4.39, 7.46, 9.06], [5.96, 9.47, 10.07], [2.82, 6.46, 11.08], [4.28, 8.46, 12.0], [4.7, 5.54, 13.17], [5.17, 8.45, 14.38], [3.48, 6.48, 15.32], [3.51, 9.47, 16.32], [5.06, 7.46, 17.33], [3.49, 5.48, 18.31], [3.49, 8.47, 19.3], [5.06, 6.47, 20.31], [5.06, 9.46, 21.3], [3.48, 7.48, 22.28], [1.92, 5.47, 23.28], [5.05, 8.48, 24.28], [7.56, 8.48, 2.11], [7.54, 5.47, 3.11], [5.97, 7.48, 4.11], [7.54, 9.46, 5.09], [7.54, 6.47, 6.09], [5.96, 8.48, 7.09], [5.96, 5.48, 8.09], [7.55, 7.46, 9.07], [9.11, 9.47, 10.08], [5.98, 6.46, 11.07], [7.4, 8.52, 11.96], [7.74, 5.55, 13.13], [8.3, 8.45, 14.37], [6.61, 6.45, 15.35], [6.65, 9.47, 16.31], [8.21, 7.47, 17.32], [6.64, 5.48, 18.32], [6.64, 8.48, 19.3], [8.21, 6.47, 20.31], [8.21, 9.46, 21.3], [6.64, 7.48, 22.28], [5.07, 5.47, 23.28], [8.2, 8.48, 24.28], [1.58, 1.8, 13.2]], "top_of_the_easiest_route_A": [[-3.15, 9.43, 0.0], [-3.57, 6.48, 1.19], [-2.73, 6.48, 25.2], [0.0, 9.43, 0.0], [-0.42, 6.48, 1.19], [0.42, 6.48, 25.2], [1.58, 4.44, 0.0], [1.15, 1.5, 1.19], [2.0, 1.5, 25.2], [3.15, 9.43, 0.0], [2.73, 6.48, 1.19], [3.57, 6.48, 25.2], [6.3, 9.43, 0.0], [5.88, 6.48, 1.19], [6.72, 6.48, 25.2], [-1.9, 8.48, 2.1], [-1.92, 5.47, 3.1], [-3.5, 7.48, 4.11], [-1.92, 9.46, 5.09], [-1.93, 6.47, 6.08], [-3.51, 8.47, 7.09], [-3.51, 5.47, 8.07], [-1.94, 7.45, 9.07], [-0.39, 9.45, 10.05], [-3.5, 6.43, 11.04], [-2.03, 8.44, 12.02], [-1.5, 5.54, 13.23], [-1.11, 8.49, 14.38], [-2.79, 6.47, 15.36], [-2.77, 9.48, 16.33], [-1.21, 7.47, 17.33], [-2.78, 5.49, 18.32], [-2.79, 8.48, 19.31], [-1.22, 6.48, 20.32], [-1.23, 9.46, 21.31], [-2.8, 7.48, 22.29], [-4.38, 5.47, 23.29], [-1.25, 8.48, 24.29], [1.25, 8.48, 2.1], [1.23, 5.47, 3.1], [-0.34, 7.48, 4.1], [1.23, 9.46, 5.08], [1.22, 6.47, 6.08], [-0.36, 8.46, 7.08], [-0.36, 5.48, 8.08], [1.21, 7.46, 9.05], [2.78, 9.44, 10.04], [-0.34, 6.46, 11.08], [1.12, 8.46, 11.99], [1.6, 5.58, 13.2], [2.03, 8.46, 14.4], [0.35, 6.48, 15.35], [0.38, 9.49, 16.33], [1.94, 7.48, 17.33], [0.36, 5.49, 18.33], [0.36, 8.48, 19.31], [1.93, 6.48, 20.32], [1.93, 9.47, 21.31], [0.35, 7.48, 22.29], [-1.23, 5.47, 23.29], [1.9, 8.48, 24.29], [2.83, 3.5, 2.1], [2.8, 0.49, 3.1], [1.23, 2.5, 4.11], [2.8, 4.48, 5.08], [2.8, 1.49, 6.07], [1.22, 3.49, 7.08], [1.21, 0.48, 8.03], [2.79, 2.49, 9.04], [4.36, 4.49, 10.08], [1.18, 1.44, 10.88], [2.71, 3.58, 12.03], [3.44, 0.44, 13.46], [3.62, 3.54, 14.46], [1.94, 1.5, 15.4], [1.95, 4.51, 16.34], [3.52, 2.49, 17.35], [1.94, 0.5, 18.33], [1.94, 3.5, 19.31], [3.5, 1.49, 20.32], [3.5, 4.49, 21.31], [1.92, 2.5, 22.29], [0.35, 0.49, 23.29], [3.47, 3.5, 24.29], [4.4, 8.48, 2.11], [4.38, 5.47, 3.1], [2.81, 7.48, 4.1], [4.38, 9.46, 5.09], [4.37, 6.47, 6.08], [2.79, 8.46, 7.08], [2.8, 5.47, 8.08], [4.37, 7.46, 9.06], [5.94, 9.47, 10.08], [2.82, 6.48, 11.06], [4.31, 8.46, 11.99], [4.75, 5.53, 13.18], [5.22, 8.4, 14.42], [3.51, 6.48, 15.33], [3.54, 9.46, 16.36], [5.1, 7.47, 17.34], [3.52, 5.49, 18.32], [3.51, 8.47, 19.32], [5.08, 6.48, 20.32], [5.08, 9.47, 21.31], [3.5, 7.48, 22.29], [1.92, 5.47, 23.29], [5.05, 8.48, 24.29], [7.55, 8.48, 2.1], [7.53, 5.47, 3.1], [5.96, 7.48, 4.1], [7.53, 9.46, 5.09], [7.52, 6.47, 6.07], [5.94, 8.48, 7.08], [5.94, 5.47, 8.07], [7.5, 7.47, 9.03], [9.09, 9.47, 10.07], [5.98, 6.45, 11.06], [7.43, 8.47, 12.02], [7.91, 5.57, 13.21], [8.33, 8.49, 14.43], [6.67, 6.46, 15.33], [6.68, 9.48, 16.33], [8.24, 7.48, 17.34], [6.67, 5.49, 18.32], [6.66, 8.48, 19.31], [8.23, 6.48, 20.32], [8.23, 9.46, 21.31], [6.65, 7.48, 22.29], [5.07, 5.47, 23.29], [8.2, 8.48, 24.29], [2.24, 1.67, 12.53]]}, "notes_on_the_results": {"doubts": ["For O as an interstitial, in the perfect crystal: its path is nearly flat, and in r²SCAN, PBEsol and RPBE the point that the search took for its top lies under its lowest form, so the energies count from that point, and the barrier is the size of their difference."]}, "run_times": ["search for forms and paths on the learned potential PET-MAD, 19 runs (128 to 131 atoms): 2 to 1,159 s each on 8 vCPUs (AMD EPYC, Intel Xeon).", "search for forms and paths on the learned potential PET-MAD (131 atoms): 1,713 s on 16 vCPUs (Intel Xeon).", "r²SCAN relaxations of forms, paths and saddles in the DFT code, 5 runs (128 to 130 atoms): 801 to 2,592 s each on 8 vCPUs (AMD EPYC 9755, Intel Xeon).", "r²SCAN single point, with a search for lower electronic states, in the DFT code, 3 runs (128 to 130 atoms): 411 to 1,420 s each on 16 vCPUs (Intel Xeon).", "PBEsol stresses of the perfect crystal, for its lattice, in the DFT code (1 atoms): 5 s on 16 vCPUs (AMD EPYC).", "PBEsol single point, with a search for lower electronic states, in the DFT code, 3 runs (128 to 130 atoms): 219 to 928 s each on 16 vCPUs (AMD EPYC, Intel Xeon).", "RPBE stresses of the perfect crystal, for its lattice, in the DFT code (1 atoms): 4 s on 16 vCPUs (AMD EPYC).", "RPBE single point, with a search for lower electronic states, in the DFT code, 4 runs (128 to 130 atoms): 174 to 913 s each on 16 vCPUs (AMD EPYC, Intel Xeon).", "r²SCAN relaxations of forms, paths and saddles in the DFT code, 34 runs (131 atoms): 151 to 2,188 s each on 16 vCPUs (AMD EPYC, Intel Xeon, Intel Xeon 6975P-C).", "r²SCAN single point, with a search for lower electronic states, in the DFT code, 14 runs (128 to 131 atoms): 33 to 79 s each on one H100.", "PBEsol single point, with a search for lower electronic states, in the DFT code, 6 runs (129 to 131 atoms): 25 to 43 s each on one H100.", "RPBE single point, with a search for lower electronic states, in the DFT code, 4 runs (129 to 131 atoms): 20 to 31 s each on one H100.", "r²SCAN single point, with a search for lower electronic states, in the DFT code (130 atoms): 44 s on one H200.", "RPBE single point, with a search for lower electronic states, in the DFT code (130 atoms): 30 s on one H200."]}